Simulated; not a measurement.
{"material": "Fm-3m CaF₂(110) on P-4m2 CdZnTe₂(100) [zincblende (110)]", "family": "junctions of semiconductors and insulators", "design": {"substrate": "CdZnTe2", "film": "CaF2", "fit": 1}, "method": "One abrupt interface between two stoichiometric slabs in vacuum, at 0 K, with the film strained to the substrate. Indices are on the axes of each space group's standard setting. Each crystal was relaxed beforehand in r²SCAN+rVV10 in VASP. The learned potential PET-MAD ranked its faces and endings, and with D3 chose the arrangement, and but for magnetic metals and some other magnets set the film's thinning and inner displacements and each slab's far face, which DFT holds as they are. r²SCAN+rVV10 in our DFT code (PAW, 480 eV, dipole correction) relaxed up to 6 Å on each side of the interface, and the same atoms of each slab alone, for up to three pairs of endings. The values are those of the pair with the highest work of separation less the cost of its two cuts, which is the potential's less what the bare slabs gain in DFT. Band edges are those of the unstrained bulk crystals in HSE06, plus any spin–orbit shift from r²SCAN in VASP, lined up by the atoms' potentials in each slab's middle, and followed to the interface along any field there.", "check_against_measurements": {"summary": "The valence offsets were compared with published measurements on 103 pairs, whatever face was measured, and the conduction offsets on 40, many of them derived from measured gaps. They were 0.91 and 0.93 eV off (root mean square). Half of the valence offsets were within 0.38 eV, but 19 missed by over 1 eV, and the worst by 3.9 eV. Sorted afterwards, those with a face that is said to be made neutral by a partly filled plane, or with a warning of a field, did no better than predicting no change, and those with a gap of over 6 eV were about 1.2 eV off. The work and the dipole are unchecked. About a fifth of the library was added after this comparison: most of its magnets, ordered alloys and semimetals, every crystal of over 24 atoms, and those with Pr, Nd or a noble gas.", "properties": {"valence offset": {"bar": "missed, with a mean error in a change of 0.92 eV, against a bar of 0.35 and 1.76 for predicting no change", "least_change_taken_as_resolved": "0.95 eV"}, "conduction offset": {"bar": "missed, with a mean error in a change of 0.70 eV, against a bar of 0.35 and 1.42 for predicting no change", "least_change_taken_as_resolved": "0.95 eV"}}}, "known_limit": "Our DFT code often warns that a k-mesh, which is shifted off Γ, lacks the crystal's symmetry. For 107 bulk crystals with that warning, the HSE06 gaps were within 0.1 eV of VASP's. Its effect on the slabs is untested.", "warnings": ["Under this face, CdZnTe₂'s ordered cell has planes with unlike shares of Cd and Zn, where a random alloy's are alike. So its bare levels and the values belong to this ordering and ending, and needn't be the alloy's.", "CdZnTe₂ is a small ordered cell, which stands for a crystal whose mixed atoms are usually disordered. Its gap and band edges may differ from a random one's by a few tenths of an eV.", "Nothing tests how far the two crystals would react in time, or whether this interface could be grown. Other faces, endings or oxygen contents can give very different values."], "substrate": {"formula": "CdZnTe2", "space_group": "P-4m2", "lattice_lengths_A": [4.431, 4.431, 6.381], "face": "(100)", "cells_in_the_ending": 1, "outer_planes_before_relaxing": "CdTe, ZnTe at 2.2 Å", "on_the_relaxed_bare_face": "each element's outermost atom lies at a depth of 0.0 Å for Te, 0.7 Å for Cd and 2.3 Å for Zn", "hse06_gap_eV": 1.53, "r2scan_rvv10_gap_without_spin_orbit_coupling_eV": 1.36, "spin_orbit_coupling_included": true, "bare_ionisation_energy_eV": 5.32, "bare_electron_affinity_eV": 3.79}, "film": {"formula": "CaF2", "space_group": "Fm-3m", "lattice_lengths_A": [5.427, 5.427, 5.427], "face": "(110)", "cells_in_the_ending": 1, "outer_planes_before_relaxing": "CaF₂, CaF₂ at 1.9 Å", "on_the_relaxed_bare_face": "each element's outermost atom lies at a depth of 0.0 Å for F and 0.2 Å for Ca", "note": "The lattice lengths are the unstrained crystal's, and the bare levels the strained film's.", "hse06_gap_eV": 9.49, "r2scan_rvv10_gap_without_spin_orbit_coupling_eV": 7.94, "spin_orbit_coupling_included": false, "bare_ionisation_energy_eV": 8.76, "bare_electron_affinity_eV": -0.73}, "fit": "4 cells of CaF₂(110) on 3 of CdZnTe₂(100), with [1-10] along [011], in 84.8 Å² and 180 atoms; the film is strained by +1.8% and +0.0% in the plane and −0.8% along its normal", "values": {"valence_offset_eV": -4.72, "conduction_offset_eV": 3.25, "work_of_separation_J_per_m2": 0.27, "shortest_distance_across_A": 2.26, "interface_dipole_eV": -1.28, "alignment": "straddling (type I), with the lower conduction edge in CdZnTe₂ and the higher valence edge in CdZnTe₂"}, "standard_errors": {"valence_offset_eV": 0.02, "conduction_offset_eV": 0.02, "interface_dipole_eV": 0.03, "shortest_distance_across_A": 0.17}, "definitions": {"valence_offset_eV": "The film's valence edge less the substrate's.", "conduction_offset_eV": "The film's conduction edge less the substrate's.", "work_of_separation_J_per_m2": "The energy to part the interface into two relaxed slabs, with the film still strained.", "shortest_distance_across_A": "The shortest distance between an atom of the substrate and one of the film.", "interface_dipole_eV": "How far joining raises the film's levels against the substrate's, from where a common vacuum level puts them.", "standard_errors": "Rough allowances for tied endings, a field in a slab, charge in r²SCAN's bands or a semimetal's gap on the k-mesh. They aren't statistical, and leave out the method's own error."}, "search": ["the learned potential PET-MAD, with D3's dispersion, relaxed 32 placings of 2 pairs of endings, and has a work of separation of 0.33 J/m² for this one", "CdZnTe₂ ends, before relaxing and in one cell of its face, in CdTe, ZnTe at 2.2 Å", "CaF₂ ends, before relaxing and in one cell of its face, in CaF₂, CaF₂ at 1.9 Å", "CdZnTe₂'s indices are on its ordered cell's axes, and its (100) is the (110) face of its parent zincblende"], "other_endings": ["in the same DFT with CdZnTe₂ ending in ZnTe, CdTe at 2.2 Å, which ranks 0.00 J/m² behind: valence offset −4.68 eV, conduction offset +3.28 eV, dipole −1.34 eV and work of separation 0.26 J/m², with a bare ionisation energy of 5.42 eV for CdZnTe₂ and F–Zn nearest across (its joined cell's furthest atom, of F, moved 2.48 Å; less sure, for a rearranged joined cell and the start of a reaction or of mixing)", "another pair of endings ties with the first, in this ranking or in the potential's alone, so its values could have come first"], "bonding": "shortest distance across 2.26 Å (F–Cd, the film's atom first); contacts within 1.17 times their covalent radii and 0.7 Å of both atoms' shortest: F–Cd 1.2 per nm² at 2.26 Å, Ca–Te 3.5 per nm² at 3.22–3.66 Å", "structure": {"cell_A": [[4.431, 6.381, 0.0], [-8.861, 6.381, 0.0], [0.0, 0.0, 53.76]], "symbols": "Zn Te Cd Te Zn Te Cd Te Zn Te Cd Te Zn Te Cd Te Zn Te Cd Te Zn Te Cd Te Zn Te Cd Te Zn Te Cd Te Zn Te Cd Te Zn Te Cd Te Zn Te Cd Te Zn Te Cd Te Zn Te Cd Te Zn Te Cd Te Zn Te Cd Te Ca F F Ca F F Ca F F Ca F F Ca F F Ca F F Ca F F Ca F F Ca F F Ca F F Ca F F Ca F F Ca F F Ca F F Ca F F Ca F F Ca F F Ca F F Ca F F Ca F F Ca F F Ca F F Ca F F Ca F F Ca F F Ca F F Ca F F Ca F F Ca F F Ca F F Ca F F Ca F F Ca F F Ca F F Ca F F Ca F F Ca F F Ca F F Ca F F Ca F F", "substrate_atoms": 60, "positions_from_the_learned_potential_A": [[-2.22, 9.16, 7.62], [-4.43, 8.03, 6.83], [-4.43, 6.47, 9.17], [-2.22, 11.1, 9.34], [-2.22, 9.57, 11.5], [-4.43, 8.11, 11.5], [-4.43, 6.38, 13.71], [-2.22, 11.03, 13.71], [-2.22, 9.57, 15.93], [-4.43, 8.11, 15.93], [-4.43, 6.38, 18.14], [-2.22, 11.03, 18.14], [-2.22, 9.57, 20.36], [-4.43, 8.11, 20.36], [-4.4, 6.35, 22.54], [-2.21, 11.03, 22.54], [-2.18, 9.55, 24.74], [-4.45, 8.17, 24.68], [-4.39, 5.95, 26.28], [-2.24, 10.96, 26.91], [-6.65, 9.16, 7.62], [-0.0, 1.64, 6.83], [0.0, 0.09, 9.17], [2.21, 4.72, 9.34], [2.22, 3.19, 11.5], [0.0, 1.73, 11.5], [0.0, 0.0, 13.71], [2.22, 4.65, 13.71], [2.22, 3.19, 15.93], [0.0, 1.73, 15.93], [0.0, 0.0, 18.14], [2.22, 4.65, 18.14], [2.22, 3.19, 20.36], [0.0, 1.73, 20.36], [0.02, 0.03, 22.62], [2.22, 4.7, 22.51], [2.19, 3.31, 24.75], [0.03, 1.77, 24.82], [-4.39, 12.7, 26.94], [2.29, 4.53, 27.02], [-2.22, 2.78, 7.62], [-0.0, 8.03, 6.83], [0.0, 6.47, 9.17], [-2.22, 4.72, 9.34], [-2.22, 3.19, 11.5], [-0.0, 8.11, 11.5], [0.0, 6.38, 13.71], [-2.22, 4.65, 13.71], [-2.22, 3.19, 15.93], [-0.0, 8.11, 15.93], [0.0, 6.38, 18.14], [-2.22, 4.65, 18.14], [-2.22, 3.19, 20.36], [-0.0, 8.11, 20.36], [-0.01, 6.42, 22.64], [-2.2, 4.63, 22.58], [-2.21, 3.19, 24.85], [0.01, 8.06, 24.92], [-0.03, 6.08, 26.95], [-2.25, 4.48, 27.13], [-7.62, 6.57, 46.75], [-3.24, 10.61, 46.93], [3.52, 5.72, 46.93], [2.35, 6.57, 45.1], [0.12, 1.0, 44.99], [-6.5, 5.76, 44.99], [-7.62, 6.57, 43.09], [-3.19, 10.57, 43.12], [3.46, 5.77, 43.12], [2.35, 6.57, 41.21], [0.13, 1.0, 41.21], [-6.51, 5.77, 41.21], [-7.62, 6.57, 39.31], [-3.2, 10.57, 39.31], [3.46, 5.77, 39.31], [2.35, 6.57, 37.4], [0.13, 1.0, 37.4], [-6.51, 5.77, 37.4], [-7.62, 6.57, 35.5], [-3.2, 10.57, 35.5], [3.46, 5.77, 35.5], [2.33, 6.58, 33.6], [0.14, 1.0, 33.63], [-6.48, 5.73, 33.63], [-7.56, 6.51, 31.79], [-3.24, 10.56, 31.74], [3.55, 5.95, 31.62], [2.3, 6.62, 29.89], [-0.14, 1.07, 28.86], [-6.55, 5.85, 29.88], [-3.19, 3.38, 46.75], [1.19, 7.42, 46.93], [-0.91, 8.91, 46.93], [-2.08, 9.76, 45.1], [-4.31, 4.19, 44.99], [-2.07, 2.57, 44.99], [-3.19, 3.38, 43.09], [1.24, 7.38, 43.12], [-0.97, 8.96, 43.12], [-2.09, 9.76, 41.21], [-4.3, 4.19, 41.21], [-2.08, 2.58, 41.21], [-3.19, 3.38, 39.31], [1.23, 7.38, 39.31], [-0.97, 8.96, 39.31], [-2.09, 9.76, 37.4], [-4.3, 4.19, 37.4], [-2.08, 2.58, 37.4], [-3.19, 3.38, 35.5], [1.23, 7.38, 35.5], [-0.97, 8.96, 35.5], [-2.09, 9.74, 33.64], [-4.3, 4.18, 33.59], [-2.07, 2.6, 33.51], [-3.23, 3.41, 31.63], [1.16, 7.33, 31.69], [-1.0, 8.97, 31.7], [-2.15, 9.78, 29.91], [-4.43, 4.28, 29.86], [-2.02, 2.5, 29.94], [-5.4, 9.76, 46.75], [-5.46, 7.42, 46.93], [1.31, 2.53, 46.93], [0.13, 3.38, 45.1], [2.34, 4.19, 44.99], [-4.29, 8.95, 44.99], [-5.41, 9.76, 43.09], [-5.4, 7.38, 43.12], [1.24, 2.58, 43.12], [0.13, 3.38, 41.21], [2.34, 4.19, 41.21], [-4.3, 8.96, 41.21], [-5.41, 9.76, 39.31], [-5.41, 7.38, 39.31], [1.24, 2.58, 39.31], [0.13, 3.38, 37.4], [2.34, 4.19, 37.4], [-4.3, 8.96, 37.4], [-5.41, 9.76, 35.5], [-5.41, 7.38, 35.5], [1.24, 2.58, 35.5], [0.11, 3.39, 33.57], [2.32, 4.18, 33.49], [-4.31, 8.97, 33.6], [-5.44, 9.76, 31.63], [-5.42, 7.41, 31.8], [1.05, 2.38, 31.53], [0.07, 3.37, 29.74], [2.04, 4.38, 30.17], [-4.37, 8.94, 29.78], [-0.97, 6.57, 46.75], [-1.03, 4.23, 46.93], [-3.12, 5.72, 46.93], [-4.3, 6.57, 45.1], [-2.09, 7.38, 44.99], [0.14, 5.76, 44.99], [-0.98, 6.57, 43.09], [-0.97, 4.18, 43.12], [-3.19, 5.77, 43.12], [-4.3, 6.57, 41.21], [-2.09, 7.38, 41.21], [0.13, 5.77, 41.21], [-0.98, 6.57, 39.31], [-0.98, 4.19, 39.31], [-3.19, 5.77, 39.31], [-4.3, 6.57, 37.4], [-2.09, 7.38, 37.4], [0.13, 5.77, 37.4], [-0.98, 6.57, 35.5], [-0.98, 4.19, 35.5], [-3.19, 5.77, 35.5], [-4.28, 6.58, 33.67], [-2.08, 7.38, 33.58], [0.11, 5.76, 33.58], [-1.02, 6.62, 31.6], [-0.92, 4.31, 31.54], [-3.2, 5.78, 31.74], [-4.35, 6.59, 29.99], [-2.22, 7.45, 29.78], [0.16, 6.06, 29.29]], "relaxed_positions_A": [[-2.22, 9.16, 7.62], [-4.43, 8.03, 6.83], [-4.43, 6.47, 9.17], [-2.22, 11.1, 9.34], [-2.22, 9.57, 11.5], [-4.43, 8.11, 11.5], [-4.43, 6.38, 13.71], [-2.22, 11.03, 13.71], [-2.22, 9.57, 15.93], [-4.43, 8.11, 15.93], [-4.43, 6.38, 18.14], [-2.22, 11.03, 18.14], [-2.22, 9.57, 20.36], [-4.43, 8.11, 20.36], [-4.42, 6.37, 22.54], [-2.22, 11.04, 22.54], [-2.19, 9.55, 24.72], [-4.46, 8.18, 24.7], [-4.4, 5.94, 26.25], [-2.24, 10.95, 26.91], [-6.65, 9.16, 7.62], [-0.0, 1.64, 6.83], [0.0, 0.09, 9.17], [2.21, 4.72, 9.34], [2.22, 3.19, 11.5], [0.0, 1.73, 11.5], [0.0, 0.0, 13.71], [2.22, 4.65, 13.71], [2.22, 3.19, 15.93], [0.0, 1.73, 15.93], [0.0, 0.0, 18.14], [2.22, 4.65, 18.14], [2.22, 3.19, 20.36], [0.0, 1.73, 20.36], [0.01, 0.04, 22.62], [2.21, 4.71, 22.52], [2.18, 3.33, 24.75], [0.01, 1.77, 24.84], [-4.38, 12.7, 26.94], [2.28, 4.54, 27.04], [-2.22, 2.78, 7.62], [-0.0, 8.03, 6.83], [0.0, 6.47, 9.17], [-2.22, 4.72, 9.34], [-2.22, 3.19, 11.5], [0.0, 8.11, 11.5], [0.0, 6.38, 13.71], [-2.22, 4.65, 13.71], [-2.22, 3.19, 15.93], [0.0, 8.11, 15.93], [0.0, 6.38, 18.14], [-2.22, 4.65, 18.14], [-2.22, 3.19, 20.36], [0.0, 8.11, 20.36], [-0.03, 6.42, 22.63], [-2.21, 4.63, 22.6], [-2.22, 3.21, 24.86], [0.0, 8.06, 24.92], [-0.05, 6.07, 26.94], [-2.29, 4.47, 27.17], [-7.61, 6.57, 46.73], [-3.24, 10.61, 46.91], [3.53, 5.71, 46.91], [2.35, 6.57, 45.08], [0.13, 1.0, 44.97], [-6.5, 5.76, 44.97], [-7.61, 6.57, 43.07], [-3.18, 10.56, 43.11], [3.47, 5.76, 43.11], [2.35, 6.57, 41.19], [0.13, 0.99, 41.19], [-6.51, 5.76, 41.19], [-7.62, 6.57, 39.29], [-3.19, 10.56, 39.29], [3.46, 5.76, 39.29], [2.35, 6.57, 37.39], [0.13, 0.99, 37.39], [-6.51, 5.76, 37.39], [-7.62, 6.57, 35.48], [-3.19, 10.56, 35.48], [3.46, 5.76, 35.48], [2.34, 6.58, 33.58], [0.14, 1.0, 33.64], [-6.49, 5.74, 33.62], [-7.57, 6.52, 31.77], [-3.24, 10.56, 31.75], [3.55, 5.95, 31.63], [2.29, 6.62, 29.88], [-0.13, 1.04, 28.9], [-6.54, 5.84, 29.91], [-3.18, 3.38, 46.73], [1.19, 7.42, 46.91], [-0.9, 8.9, 46.91], [-2.08, 9.76, 45.08], [-4.3, 4.19, 44.97], [-2.06, 2.57, 44.97], [-3.18, 3.38, 43.07], [1.25, 7.37, 43.11], [-0.96, 8.95, 43.11], [-2.08, 9.76, 41.19], [-4.3, 4.18, 41.19], [-2.07, 2.57, 41.19], [-3.19, 3.38, 39.29], [1.24, 7.37, 39.29], [-0.97, 8.95, 39.29], [-2.08, 9.76, 37.39], [-4.3, 4.18, 37.39], [-2.07, 2.57, 37.39], [-3.19, 3.38, 35.48], [1.24, 7.37, 35.48], [-0.97, 8.95, 35.48], [-2.08, 9.74, 33.62], [-4.29, 4.18, 33.59], [-2.07, 2.6, 33.53], [-3.22, 3.41, 31.63], [1.16, 7.33, 31.7], [-0.99, 8.96, 31.71], [-2.15, 9.79, 29.92], [-4.43, 4.28, 29.89], [-2.0, 2.49, 29.98], [-5.4, 9.76, 46.73], [-5.45, 7.42, 46.91], [1.31, 2.52, 46.91], [0.14, 3.38, 45.08], [2.35, 4.19, 44.97], [-4.28, 8.95, 44.97], [-5.4, 9.76, 43.07], [-5.4, 7.37, 43.11], [1.25, 2.57, 43.11], [0.14, 3.38, 41.19], [2.35, 4.18, 41.19], [-4.29, 8.95, 41.19], [-5.4, 9.76, 39.29], [-5.4, 7.37, 39.29], [1.25, 2.57, 39.29], [0.14, 3.38, 37.39], [2.35, 4.18, 37.39], [-4.29, 8.95, 37.39], [-5.4, 9.76, 35.48], [-5.4, 7.37, 35.48], [1.25, 2.57, 35.48], [0.12, 3.39, 33.55], [2.33, 4.18, 33.51], [-4.3, 8.96, 33.61], [-5.43, 9.76, 31.64], [-5.42, 7.42, 31.79], [1.05, 2.39, 31.55], [0.07, 3.39, 29.75], [2.02, 4.39, 30.23], [-4.37, 8.95, 29.81], [-0.97, 6.57, 46.73], [-1.02, 4.23, 46.91], [-3.12, 5.71, 46.91], [-4.29, 6.57, 45.08], [-2.09, 7.38, 44.97], [0.15, 5.76, 44.97], [-0.97, 6.57, 43.07], [-0.97, 4.18, 43.11], [-3.18, 5.76, 43.11], [-4.29, 6.57, 41.19], [-2.08, 7.37, 41.19], [0.14, 5.76, 41.19], [-0.97, 6.57, 39.29], [-0.97, 4.18, 39.29], [-3.18, 5.76, 39.29], [-4.29, 6.57, 37.39], [-2.08, 7.37, 37.39], [0.14, 5.76, 37.39], [-0.97, 6.57, 35.48], [-0.97, 4.18, 35.48], [-3.18, 5.76, 35.48], [-4.27, 6.58, 33.63], [-2.07, 7.38, 33.58], [0.12, 5.76, 33.59], [-1.01, 6.62, 31.57], [-0.92, 4.3, 31.58], [-3.19, 5.79, 31.73], [-4.35, 6.6, 29.97], [-2.23, 7.47, 29.8], [0.12, 6.03, 29.38]], "largest_force_eV_per_A": 0.047}, "run_times": ["structure search with the learned potential PET-MAD and D3 (180 atoms): 338 s on 16 vCPUs (AMD EPYC).", "r²SCAN+rVV10 potentials and edges of a bulk crystal in our DFT code, 2 runs (3 to 4 atoms): 5 to 9 s each on 16 vCPUs (AMD EPYC, Intel Xeon).", "HSE06 band edges of a bulk crystal in our DFT code, 2 runs (3 to 4 atoms): 5 to 8 s each on 16 vCPUs (AMD EPYC, Intel Xeon).", "r²SCAN+rVV10 relaxation of a slab in our DFT code, 5 runs (60 to 180 atoms): 30 to 789 s each on 16 vCPUs (AMD EPYC).", "r²SCAN+rVV10 single point of a slab in our DFT code, 5 runs (60 to 180 atoms): 42 to 414 s each on 16 vCPUs (AMD EPYC)."]}